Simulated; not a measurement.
{"material": "P6₃/mmc AuSn(10-11) on P4/nmm NaMgAs(001)", "family": "metals on semiconductors and insulators", "design": {"substrate": "NaMgAs", "film": "AuSn", "fit": 1}, "method": "One abrupt interface between two stoichiometric slabs in vacuum, at 0 K, with the film strained to the substrate. Indices are on the axes of each space group's standard setting. Each crystal was relaxed beforehand in r²SCAN+rVV10 in VASP. The learned potential PET-MAD ranked its faces and endings, and with D3 chose the arrangement, and but for magnetic metals and some other magnets set the film's thinning and inner displacements and each slab's far face, which DFT holds as they are. r²SCAN+rVV10 in our DFT code (PAW, 480 eV, dipole correction) relaxed up to 6 Å on each side of the interface, and the same atoms of each slab alone, for up to three pairs of endings. The values are those of the pair with the highest work of separation less the cost of its two cuts, which is the potential's less what the bare slabs gain in DFT. Band edges are those of the unstrained bulk crystals in HSE06, plus any spin–orbit shift from r²SCAN in VASP, lined up by the atoms' potentials in each slab's middle, and followed to the interface along any field there.", "check_against_measurements": {"summary": "The barriers were compared with published measurements on 249 pairs, whatever face was measured and with a pair's two barriers related by its measured gap, and were 0.45 eV off for electrons and 0.53 for holes (root mean square), with the largest misses on wide gaps. Their differences between two substrates under one metal beat predicting none, though for electrons only narrowly without the gaps of over 5 eV, but those between two metals on one substrate didn't: they were 0.44 eV off against 0.38, though 70% of those measured at 0.2 eV or more had the right sign. The works were compared with those of 62 pairs, mostly from liquid drops on ceramics or glass and then raised by 28% (the median by which the solid metals' calculated surface energies exceed their liquids' measured surface tensions), and were 0.76 J/m² too high on average, most of all on nitrides, SiC and diamond, and their differences were worse than predicting none (1.04 against 0.54 J/m²). The dipole is unchecked. Where two metals' barriers were calculated to differ by 0.65 eV or more, the measured difference was typically a third of that, so a ranking of metals is the calculation's, and may not hold in real contacts. The 25 electron barriers that were calculated at 0.6 eV or less, with 1.5 eV or more for holes, were 0.5 eV too low on average. About a fifth of the library was added after this comparison: most of its magnets, ordered alloys and semimetals, every crystal of over 24 atoms, and those with Pr, Nd or a noble gas. Eleven electron barriers with those metals, seven of them Cr's, were then 0.77 eV off, or 0.43 without Cr on BN, which was 2.2 eV too low. Three more were stopped unfinished.", "properties": {"electron barrier": {"bar": "missed, with an error in a change of substrate of 0.63 eV, against a bar of 0.40 and 1.31 for predicting no change", "least_change_taken_as_resolved": "0.65 eV"}, "hole barrier": {"bar": "missed, with an error in a change of substrate of 0.80 eV, against a bar of 0.40 and 1.71 for predicting no change", "least_change_taken_as_resolved": "0.8 eV"}}, "failed": {"a barrier's change between two metals on one substrate": "an error of 0.44 eV, against a bar of 0.40 and 0.38 for predicting no change", "work of separation": "an error in a change of 1.04 J/m², against a bar of 0.45 and 0.54 for predicting no change"}}, "known_limit": "Against measurements of liquid metals on crystals with a gap, this method's works of separation did worse than predicting no change. They are those of ideal, clean faces, and can be many times the measured ones, above all on diamond, SiC and nitrides.", "warnings": ["Nothing tests how far the two crystals would react in time, or whether this interface could be grown. Other faces, endings or oxygen contents can give very different values."], "caution": "Some of these results are doubtful; see the notes after them.", "substrate": {"formula": "NaMgAs", "space_group": "P4/nmm", "lattice_lengths_A": [4.365, 4.365, 7.084], "face": "(001)", "cells_in_the_ending": 1, "outer_planes_before_relaxing": "Na, As at 1.0 Å, Mg₂ at 2.6 Å", "on_the_relaxed_bare_face": "each element's outermost atom lies at a depth of 0.0 Å for Na, 0.9 Å for As and 2.5 Å for Mg", "hse06_gap_eV": 1.76, "r2scan_rvv10_gap_without_spin_orbit_coupling_eV": 1.73, "spin_orbit_coupling_included": true, "bare_ionisation_energy_eV": 3.2, "bare_electron_affinity_eV": 1.44}, "film": {"formula": "AuSn", "space_group": "P6_3/mmc", "lattice_lengths_A": [4.334, 4.334, 5.586], "face": "(10-11)", "cells_in_the_ending": 1, "outer_planes_before_relaxing": "Au, AuSn at 1.4 Å, Sn at 1.8 Å", "on_the_relaxed_bare_face": "each element's outermost atom lies at a depth of 0.0 Å for Au and 0.9 Å for Sn", "note": "The lattice lengths are the unstrained crystal's, and the bare levels the strained film's.", "bare_work_function_eV": 4.64}, "fit": "2 cells of AuSn(10-11) on 3 of NaMgAs(001), with [1-210] along [100], in 57.2 Å² and 86 atoms; the film is strained by +0.7% and −2.7% in the plane and +1.6% along its normal", "values": {"electron_barrier_eV": 1.03, "hole_barrier_eV": 0.72, "work_of_separation_J_per_m2": 1.06, "shortest_distance_across_A": 2.51, "interface_dipole_eV": 2.17}, "standard_errors": {}, "definitions": {"electron_barrier_eV": "The substrate's conduction edge less the Fermi level.", "hole_barrier_eV": "The Fermi level less the substrate's valence edge.", "work_of_separation_J_per_m2": "The energy to part the interface into two relaxed slabs, with the film still strained.", "shortest_distance_across_A": "The shortest distance between an atom of the substrate and one of the film.", "interface_dipole_eV": "How far joining raises the film's levels against the substrate's, from where a common vacuum level puts them."}, "search": ["the learned potential PET-MAD, with D3's dispersion, relaxed 32 placings of 2 pairs of endings, and has a work of separation of 1.21 J/m² for this one", "NaMgAs ends, before relaxing and in one cell of its face, in Na, As at 1.0 Å, Mg₂ at 2.6 Å", "AuSn ends, before relaxing and in one cell of its face, in Au, AuSn at 1.4 Å, Sn at 1.8 Å"], "other_endings": ["in the same DFT with AuSn ending in AuSn, Sn at 0.5 Å, Au at 1.8 Å, which ranks 0.49 J/m² behind: electron barrier 1.05 eV, hole barrier 0.71 eV, dipole +1.89 eV and work of separation 0.58 J/m², with a bare work function of 4.38 eV for AuSn and Sn–As nearest across (its joined cell's furthest atom, of Sn, moved 1.24 Å; less sure, for a rearranged joined cell)"], "bonding": "shortest distance across 2.51 Å (Au–As, the film's atom first); contacts within 1.17 times their covalent radii and 0.7 Å of both atoms' shortest: Au–As 3.5 per nm² at 2.51–2.54 Å, Au–Na 10.5 per nm² at 3.15–3.47 Å, Sn–Na 10.5 per nm² at 3.22–3.46 Å", "structure": {"cell_A": [[4.365, 0.0, 0.0], [0.0, 13.096, 0.0], [0.0, 0.0, 44.8]], "symbols": "Na As Mg Mg As Na Na As Mg Mg As Na Na As Mg Mg As Na Na As Mg Mg As Na Na As Mg Mg As Na Na As Mg Mg As Na Na As Mg Mg As Na Na As Mg Mg As Na Na As Mg Mg As Na Sn Au Sn Au Sn Au Sn Au Sn Au Sn Au Sn Au Sn Au Sn Au Sn Au Sn Au Sn Au Sn Au Sn Au Sn Au Sn Au", "substrate_atoms": 54, "positions_from_the_learned_potential_A": [[4.36, 2.19, 6.52], [2.17, 0.0, 7.44], [4.35, 13.1, 9.0], [2.17, 2.18, 9.0], [4.36, 2.18, 10.53], [2.18, 0.0, 11.54], [0.0, 2.18, 13.45], [2.18, 0.0, 14.5], [0.0, 0.0, 16.04], [2.18, 2.18, 16.04], [0.0, 2.18, 17.58], [2.18, 0.0, 18.63], [0.0, 2.18, 20.54], [2.18, 13.08, 21.58], [4.36, 13.09, 23.11], [2.18, 2.21, 23.07], [4.36, 2.19, 24.56], [2.18, 0.09, 25.86], [4.36, 6.55, 6.52], [2.17, 4.37, 7.44], [4.35, 4.36, 9.0], [2.17, 6.55, 9.0], [4.36, 6.55, 10.53], [2.18, 4.37, 11.54], [0.0, 6.55, 13.45], [2.18, 4.37, 14.5], [0.0, 4.37, 16.04], [2.18, 6.55, 16.04], [0.0, 6.55, 17.58], [2.18, 4.37, 18.63], [0.0, 6.55, 20.54], [2.18, 4.37, 21.55], [4.36, 4.42, 23.09], [2.18, 6.55, 23.12], [4.36, 6.54, 24.65], [2.2, 4.57, 25.91], [4.36, 10.92, 6.52], [2.17, 8.73, 7.44], [4.35, 8.73, 9.0], [2.17, 10.91, 9.0], [4.36, 10.92, 10.53], [2.18, 8.73, 11.54], [0.0, 10.91, 13.45], [2.18, 8.73, 14.5], [0.0, 8.73, 16.04], [2.18, 10.91, 16.04], [0.0, 10.91, 17.58], [2.18, 8.73, 18.63], [0.0, 10.91, 20.54], [2.18, 8.74, 21.57], [4.36, 8.68, 23.12], [2.17, 10.88, 23.12], [4.36, 10.92, 24.61], [2.19, 8.41, 26.01], [0.04, 7.47, 38.28], [2.23, 5.58, 37.95], [0.05, 4.0, 37.91], [2.22, 8.12, 36.53], [2.22, 5.7, 35.11], [0.04, 3.92, 34.95], [2.22, 2.1, 34.75], [0.03, 6.22, 33.34], [0.03, 3.73, 32.03], [0.03, 8.42, 31.61], [2.22, 6.7, 31.59], [2.21, 4.29, 30.28], [0.02, 8.26, 28.76], [2.2, 6.64, 28.61], [0.03, 4.82, 28.53], [0.05, 10.44, 27.08], [2.22, 0.92, 38.28], [0.05, 12.13, 37.95], [2.23, 10.54, 37.91], [0.03, 1.57, 36.53], [0.04, 12.25, 35.11], [2.22, 10.47, 34.95], [0.04, 8.65, 34.75], [2.22, 12.77, 33.34], [2.21, 10.23, 32.04], [2.22, 1.94, 31.74], [0.04, 0.2, 31.57], [0.03, 10.85, 30.33], [2.2, 1.88, 28.82], [0.02, 0.14, 28.64], [2.21, 11.38, 28.6], [0.01, 2.52, 27.07]], "relaxed_positions_A": [[4.36, 2.19, 6.52], [2.17, 0.0, 7.44], [4.35, 13.1, 9.0], [2.17, 2.18, 9.0], [4.36, 2.18, 10.53], [2.18, 0.0, 11.54], [0.0, 2.18, 13.45], [2.18, 0.0, 14.5], [0.0, 0.0, 16.04], [2.18, 2.18, 16.04], [0.0, 2.18, 17.58], [2.18, 0.0, 18.63], [0.0, 2.18, 20.54], [2.19, 13.07, 21.62], [4.37, 13.09, 23.16], [2.18, 2.21, 23.11], [4.37, 2.19, 24.61], [2.18, 0.13, 25.9], [4.36, 6.55, 6.52], [2.17, 4.37, 7.44], [4.35, 4.36, 9.0], [2.17, 6.55, 9.0], [4.36, 6.55, 10.53], [2.18, 4.37, 11.54], [0.0, 6.55, 13.45], [2.18, 4.37, 14.5], [0.0, 4.37, 16.04], [2.18, 6.55, 16.04], [0.0, 6.55, 17.58], [2.18, 4.37, 18.63], [0.0, 6.55, 20.54], [2.19, 4.35, 21.56], [4.37, 4.41, 23.12], [2.19, 6.55, 23.13], [4.37, 6.53, 24.67], [2.2, 4.57, 25.96], [4.36, 10.92, 6.52], [2.17, 8.73, 7.44], [4.35, 8.73, 9.0], [2.17, 10.91, 9.0], [4.36, 10.92, 10.53], [2.18, 8.73, 11.54], [0.0, 10.91, 13.45], [2.18, 8.73, 14.5], [0.0, 8.73, 16.04], [2.18, 10.91, 16.04], [0.0, 10.91, 17.58], [2.18, 8.73, 18.63], [0.0, 10.91, 20.54], [2.19, 8.75, 21.58], [4.37, 8.68, 23.15], [2.18, 10.87, 23.17], [4.37, 10.91, 24.66], [2.2, 8.38, 26.06], [0.03, 7.45, 38.28], [2.22, 5.57, 37.95], [0.04, 3.98, 37.91], [2.21, 8.1, 36.53], [2.21, 5.68, 35.11], [0.03, 3.9, 34.95], [2.21, 2.09, 34.75], [0.02, 6.21, 33.34], [0.03, 3.72, 32.01], [0.02, 8.43, 31.64], [2.21, 6.7, 31.64], [2.21, 4.29, 30.28], [0.02, 8.24, 28.74], [2.21, 6.66, 28.73], [0.02, 4.85, 28.54], [0.02, 10.4, 27.12], [2.21, 0.91, 38.28], [0.04, 12.12, 37.95], [2.22, 10.53, 37.91], [0.02, 1.56, 36.53], [0.03, 12.23, 35.11], [2.21, 10.45, 34.95], [0.03, 8.64, 34.75], [2.21, 12.75, 33.34], [2.21, 10.27, 31.97], [2.21, 1.94, 31.76], [0.02, 0.18, 31.6], [0.02, 10.83, 30.28], [2.2, 1.88, 28.82], [0.02, 0.15, 28.72], [2.2, 11.43, 28.57], [0.02, 2.53, 27.12]], "largest_force_eV_per_A": 0.016}, "notes_on_the_results": {"warnings": ["The joined cell has rearranged, moving an atom of Au in AuSn by 2.8 Å, and another search could end elsewhere."]}, "run_times": ["structure search with the learned potential PET-MAD and D3 (86 atoms): 123 s on 16 vCPUs (AMD EPYC).", "r²SCAN+rVV10 potentials and edges of a bulk crystal in our DFT code (6 atoms): 4 s on 16 vCPUs (AMD EPYC).", "HSE06 band edges of a bulk crystal in our DFT code (6 atoms): 12 s on 16 vCPUs (AMD EPYC).", "r²SCAN+rVV10 relaxation of a slab in our DFT code, 5 runs (32 to 86 atoms): 49 to 300 s each on 16 vCPUs (AMD EPYC, Intel Xeon).", "r²SCAN+rVV10 single point of a slab in our DFT code, 5 runs (32 to 86 atoms): 54 to 413 s each on 16 vCPUs (AMD EPYC, Intel Xeon)."]}